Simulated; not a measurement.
{"material": "Cmcm Pd₃S(001) on Fd-3m Gd₂Sn₂O₇(110)", "family": "metals on semiconductors and insulators", "design": {"substrate": "Gd2Sn2O7", "film": "Pd3S", "fit": 1}, "method": "One abrupt interface between two stoichiometric slabs in vacuum, at 0 K, with the film strained to the substrate. Indices are on the axes of each space group's standard setting. Each crystal was relaxed beforehand in r²SCAN+rVV10 in VASP. The learned potential PET-MAD ranked its faces and endings, and with D3 chose the arrangement, and but for magnetic metals and some other magnets set the film's thinning and inner displacements and each slab's far face, which DFT holds as they are. r²SCAN+rVV10 in our DFT code (PAW, 480 eV, dipole correction) relaxed up to 6 Å on each side of the interface, and the same atoms of each slab alone, for up to three pairs of endings. The values are those of the pair with the highest work of separation less the cost of its two cuts, which is the potential's less what the bare slabs gain in DFT. That pair's bare film is then compared, by its shape, with a table, made once beforehand, of the substrates that this library's calculations relaxed for the same cut of its face. Here the most like of them lies clearly above the lowest in a cell that tiles this one, of those with no more paired anions. So the film is also started from that lowest slab, strained to fit, and relaxed and run in the same way as the search's. It ends 0.23 J/m² lower, so the work of separation, the film's bare levels and the dipole are that film's. Band edges are those of the unstrained bulk crystals in HSE06, plus any spin–orbit shift, lined up by the atoms' potentials in each slab's middle, and followed to the interface along any field there. The spin–orbit shifts of Gd₂Sn₂O₇ are from r²SCAN in VASP.", "check_against_measurements": {"summary": "The barriers were compared with published measurements on 249 pairs, whatever face was measured and with a pair's two barriers related by its measured gap, and were 0.45 eV off for electrons and 0.53 for holes (root mean square), with the largest misses on wide gaps. Their differences between two substrates under one metal beat predicting none, though for electrons only narrowly without the gaps of over 5 eV, but those between two metals on one substrate didn't: they were 0.44 eV off against 0.38, though 70% of those measured at 0.2 eV or more had the right sign. The works were compared with those of 62 pairs, mostly from liquid drops on ceramics or glass and then raised by 28% (the median by which the solid metals' calculated surface energies exceed their liquids' measured surface tensions), and were 0.76 J/m² too high on average, most of all on nitrides, SiC and diamond, and their differences were worse than predicting none (1.04 against 0.54 J/m²). The dipole is unchecked. Where two metals' barriers were calculated to differ by 0.65 eV or more, the measured difference was typically a third of that, so a ranking of metals is the calculation's, and may not hold in real contacts. The 25 electron barriers that were calculated at 0.6 eV or less, with 1.5 eV or more for holes, were 0.5 eV too low on average. About a fifth of the library was added after this comparison: most of its magnets, ordered alloys and semimetals, every crystal of over 24 atoms, and those with Pr, Nd or a noble gas. Eleven electron barriers with those metals, seven of them Cr's, were then 0.77 eV off, or 0.43 without Cr on BN, which was 2.2 eV too low. Three more were stopped unfinished.", "properties": {"electron barrier": {"bar": "missed, with an error in a change of substrate of 0.63 eV, against a bar of 0.40 and 1.31 for predicting no change", "least_change_taken_as_resolved": "0.65 eV"}, "hole barrier": {"bar": "missed, with an error in a change of substrate of 0.80 eV, against a bar of 0.40 and 1.71 for predicting no change", "least_change_taken_as_resolved": "0.8 eV"}}, "failed": {"a barrier's change between two metals on one substrate": "an error of 0.44 eV, against a bar of 0.40 and 0.38 for predicting no change", "work of separation": "an error in a change of 1.04 J/m², against a bar of 0.45 and 0.54 for predicting no change"}}, "known_limit": "Against measurements of liquid metals on crystals with a gap, this method's works of separation did worse than predicting no change. They are those of ideal, clean faces, and can be many times the measured ones, above all on diamond, SiC and nitrides. Where our DFT code holds a lanthanide's 4f shell in the core, it uses pslibrary's PAW files with an added f projector. That projector was set by agreement with VASP, so a repeat in VASP isn't wholly independent. Our DFT code often warns that a k-mesh, which is shifted off Γ, lacks the crystal's symmetry. For 107 bulk crystals with that warning, the HSE06 gaps were within 0.1 eV of VASP's. Its effect on the slabs is untested.", "warnings": ["The 4f electrons of Gd are held in the core, as for a trivalent atom, by pslibrary's PAW files with an added f projector that was set by agreement with VASP.", "Nothing tests how far the two crystals would react in time, or whether this interface could be grown. Other faces, endings or oxygen contents can give very different values."], "caution": "Some of these results are doubtful; see the notes after them.", "substrate": {"formula": "Gd2Sn2O7", "space_group": "Fd-3m", "lattice_lengths_A": [10.43, 10.43, 10.43], "face": "(110)", "cells_in_the_ending": 1, "outer_planes_before_relaxing": "GdSnO₂, O₂ at 0.6 Å, Gd₂Sn₂O₆ at 2.1 Å (the cut goes through a plane of Gd₂Sn₂O₄, and leaves it partly filled, with GdSnO₂)", "on_the_relaxed_bare_face": "each element's outermost atom lies at a depth of 0.0 Å for O, 0.3 Å for Sn and 0.3 Å for Gd", "hse06_gap_eV": 4.55, "r2scan_rvv10_gap_without_spin_orbit_coupling_eV": 3.6, "spin_orbit_coupling_included": true, "bare_ionisation_energy_eV": 7.09, "bare_electron_affinity_eV": 2.53}, "film": {"formula": "Pd3S", "space_group": "Cmcm", "lattice_lengths_A": [7.367, 5.358, 6.299], "face": "(001)", "cells_in_the_ending": 1, "outer_planes_before_relaxing": "Pd, Pd₂S at 1.6 Å", "on_the_relaxed_bare_face": "each element's outermost atom lies at a depth of 0.0 Å for S and 0.5 Å for Pd", "note": "The lattice lengths are the unstrained crystal's, and the bare levels the strained film's.", "bare_work_function_eV": 5.19}, "fit": "4 cells of Pd₃S(001) on 1 of Gd₂Sn₂O₇(110), with [100] along [1-10], in 76.9 Å² and 174 atoms; the film is strained by +0.1% and −2.7% in the plane and +2.5% along its normal", "values": {"electron_barrier_eV": 1.74, "hole_barrier_eV": 2.81, "work_of_separation_J_per_m2": 0.83, "shortest_distance_across_A": 2.1, "interface_dipole_eV": 0.92}, "standard_errors": {}, "definitions": {"electron_barrier_eV": "The substrate's conduction edge less the Fermi level.", "hole_barrier_eV": "The Fermi level less the substrate's valence edge.", "work_of_separation_J_per_m2": "The energy to part the interface into two relaxed slabs, with the film still strained.", "shortest_distance_across_A": "The shortest distance between an atom of the substrate and one of the film.", "interface_dipole_eV": "How far joining raises the film's levels against the substrate's, from where a common vacuum level puts them."}, "search": ["the learned potential PET-MAD, with D3's dispersion, relaxed 32 placings of 2 pairs of endings, and has a work of separation of 1.10 J/m² for this one, against its own bare slabs", "Gd₂Sn₂O₇ ends, before relaxing and in one cell of its face, in GdSnO₂, O₂ at 0.6 Å, Gd₂Sn₂O₆ at 2.1 Å (the cut goes through a plane of Gd₂Sn₂O₄, and leaves it partly filled, with GdSnO₂)", "Pd₃S ends, before relaxing and in one cell of its face, in Pd, Pd₂S at 1.6 Å", "the potential has no spin, and was given Y in place of Gd"], "other_endings": ["with Pd₃S ending in Pd₂S, Pd at 1.6 Å, the search's own cells rank 0.34 J/m² behind in the same DFT, and that pair was taken no further"], "bonding": "shortest distance across 2.10 Å (Pd–O, the film's atom first); contacts within 1.17 times their covalent radii and 0.7 Å of both atoms' shortest: Pd–O 3.9 per nm² at 2.10–2.16 Å, Pd–Sn 1.3 per nm² at 2.52 Å, Pd–Gd 1.3 per nm² at 3.28 Å", "structure": {"cell_A": [[7.375, 0.0, 0.0], [0.0, 10.43, 0.0], [0.0, 0.0, 44.8]], "symbols": "O O Gd Sn O O Gd Gd Sn Sn O O O O O O O O O O Gd Gd Sn Sn O O O O Gd Gd Sn Sn O O O O O O O O O O Gd Gd Sn Sn O O O O Gd Gd Sn Sn O O O O O O O O O O Gd Gd Sn Sn O O O O Gd Gd Sn Sn O O O O O O O O O O Gd Gd Sn Sn O O O O Gd Gd Sn Sn O O O O O O O O Gd Sn O O Pd Pd S Pd Pd Pd S Pd Pd Pd S Pd Pd Pd S Pd Pd Pd S Pd Pd Pd S Pd Pd Pd S Pd Pd Pd S Pd Pd Pd S Pd Pd Pd S Pd Pd Pd S Pd Pd Pd S Pd Pd Pd S Pd Pd Pd S Pd Pd Pd S Pd Pd Pd S Pd", "substrate_atoms": 110, "positions_from_the_learned_potential_A": [[5.66, 2.61, 6.61], [1.72, 2.61, 6.61], [3.69, 3.91, 6.92], [7.37, 3.71, 6.87], [1.5, 5.18, 7.03], [5.88, 5.18, 7.03], [1.85, 1.31, 8.64], [5.52, 1.32, 8.64], [1.76, 6.42, 8.6], [5.62, 6.42, 8.6], [3.69, 2.79, 8.68], [7.37, 0.16, 8.72], [7.37, 7.39, 8.57], [3.69, 5.89, 8.27], [7.37, 2.98, 8.71], [3.69, 10.33, 8.56], [1.62, 5.19, 10.19], [2.15, 7.84, 10.02], [5.23, 7.84, 10.02], [5.76, 5.19, 10.19], [7.37, 9.18, 10.34], [3.69, 3.81, 10.59], [0.0, 3.9, 10.48], [3.69, 9.18, 10.3], [5.79, 2.62, 10.76], [5.26, 10.4, 10.76], [2.11, 10.4, 10.76], [1.59, 2.62, 10.76], [5.53, 6.52, 12.28], [1.84, 6.52, 12.28], [5.53, 1.3, 12.28], [1.84, 1.3, 12.28], [0.0, 7.82, 12.28], [3.69, 5.21, 12.28], [3.69, 2.21, 12.28], [0.0, 0.4, 12.28], [3.69, 8.22, 12.28], [0.0, 4.82, 12.28], [5.25, 0.0, 13.84], [5.81, 2.61, 13.84], [1.56, 2.61, 13.84], [2.12, 0.0, 13.84], [3.69, 3.91, 14.12], [0.0, 9.13, 14.12], [3.69, 9.13, 14.12], [0.0, 3.91, 14.12], [2.12, 7.82, 14.4], [1.56, 5.21, 14.4], [5.81, 5.21, 14.4], [5.25, 7.82, 14.4], [1.84, 1.3, 15.96], [5.53, 1.3, 15.96], [1.84, 6.52, 15.96], [5.53, 6.52, 15.96], [3.69, 2.61, 15.96], [0.0, 0.0, 15.96], [0.0, 7.43, 15.96], [3.69, 5.61, 15.96], [0.0, 3.0, 15.96], [3.69, 10.03, 15.96], [1.56, 5.21, 17.53], [2.12, 7.82, 17.53], [5.25, 7.82, 17.53], [5.81, 5.21, 17.53], [0.0, 9.13, 17.81], [3.69, 3.91, 17.81], [0.0, 3.91, 17.81], [3.69, 9.13, 17.81], [5.81, 2.61, 18.09], [5.25, 0.0, 18.09], [2.12, 0.0, 18.09], [1.56, 2.61, 18.09], [5.52, 6.57, 19.6], [1.86, 6.58, 19.6], [5.55, 1.28, 19.62], [1.83, 1.28, 19.62], [7.37, 7.83, 19.67], [3.68, 5.26, 19.58], [3.69, 2.2, 19.61], [7.37, 0.38, 19.62], [3.69, 8.23, 19.72], [0.01, 4.87, 19.65], [5.26, 10.41, 21.16], [5.81, 2.62, 21.15], [1.55, 2.63, 21.12], [2.11, 10.41, 21.16], [3.69, 3.81, 21.27], [7.37, 9.19, 21.59], [3.69, 9.2, 21.64], [7.37, 3.93, 21.44], [2.12, 7.88, 21.92], [1.65, 5.2, 21.76], [5.71, 5.21, 21.7], [5.26, 7.89, 21.95], [1.85, 1.34, 23.16], [5.5, 1.33, 23.22], [1.78, 6.45, 23.32], [5.62, 6.43, 23.3], [3.66, 2.84, 23.18], [7.37, 0.19, 23.18], [0.02, 7.38, 23.46], [3.69, 6.02, 23.77], [0.03, 3.05, 23.25], [3.67, 10.36, 23.36], [1.54, 5.1, 24.89], [5.89, 5.09, 24.76], [3.74, 3.95, 25.01], [0.04, 3.68, 25.13], [5.54, 2.41, 25.22], [1.73, 2.44, 25.27], [0.64, 8.06, 37.93], [3.48, 8.06, 37.92], [2.06, 9.85, 38.19], [5.75, 8.78, 36.47], [3.48, 9.56, 34.86], [0.64, 9.55, 34.85], [2.06, 7.75, 34.82], [5.74, 8.73, 33.22], [0.62, 7.92, 31.55], [3.48, 7.92, 31.63], [2.06, 9.69, 31.64], [5.69, 8.75, 29.91], [3.48, 9.53, 28.22], [0.68, 9.49, 28.36], [2.1, 7.7, 28.29], [5.94, 8.53, 26.79], [0.64, 2.84, 37.93], [3.48, 2.84, 37.92], [2.06, 4.64, 38.19], [5.75, 3.57, 36.47], [3.48, 4.34, 34.86], [0.64, 4.34, 34.85], [2.06, 2.53, 34.82], [5.74, 3.52, 33.22], [0.63, 2.7, 31.6], [3.48, 2.71, 31.64], [2.06, 4.51, 31.6], [5.71, 3.53, 30.05], [3.44, 4.32, 28.27], [0.68, 4.28, 28.41], [2.08, 2.48, 28.44], [5.8, 3.4, 27.08], [4.33, 0.23, 37.93], [7.17, 0.24, 37.92], [5.75, 2.03, 38.19], [2.06, 0.96, 36.47], [7.17, 1.73, 34.86], [4.33, 1.73, 34.85], [5.75, 10.36, 34.82], [2.06, 0.91, 33.22], [4.33, 0.09, 31.6], [7.16, 0.08, 31.56], [5.75, 1.88, 31.63], [2.09, 0.84, 30.03], [7.17, 1.62, 28.63], [4.31, 1.66, 28.54], [5.74, 10.28, 28.18], [1.99, 1.0, 26.82], [4.33, 5.45, 37.93], [7.17, 5.45, 37.92], [5.75, 7.25, 38.19], [2.06, 6.18, 36.47], [7.17, 6.95, 34.86], [4.33, 6.95, 34.85], [5.75, 5.14, 34.82], [2.06, 6.13, 33.22], [4.32, 5.33, 31.66], [7.18, 5.33, 31.59], [5.74, 7.15, 31.57], [2.13, 6.13, 29.97], [7.19, 6.88, 28.56], [4.3, 6.89, 28.24], [5.75, 5.14, 28.45], [1.85, 6.28, 26.67]], "relaxed_positions_A": [[5.66, 2.61, 6.61], [1.72, 2.61, 6.61], [3.69, 3.91, 6.92], [7.37, 3.71, 6.87], [1.5, 5.18, 7.03], [5.88, 5.18, 7.03], [1.85, 1.31, 8.64], [5.52, 1.32, 8.64], [1.76, 6.42, 8.6], [5.62, 6.42, 8.6], [3.69, 2.79, 8.68], [7.37, 0.16, 8.72], [7.37, 7.39, 8.57], [3.69, 5.89, 8.27], [7.37, 2.98, 8.71], [3.69, 10.33, 8.56], [1.62, 5.19, 10.19], [2.15, 7.84, 10.02], [5.23, 7.84, 10.02], [5.76, 5.19, 10.19], [7.37, 9.18, 10.34], [3.69, 3.81, 10.59], [0.0, 3.9, 10.48], [3.69, 9.18, 10.3], [5.79, 2.62, 10.76], [5.26, 10.4, 10.76], [2.11, 10.4, 10.76], [1.59, 2.62, 10.76], [5.53, 6.52, 12.28], [1.84, 6.52, 12.28], [5.53, 1.3, 12.28], [1.84, 1.3, 12.28], [0.0, 7.82, 12.28], [3.69, 5.21, 12.28], [3.69, 2.21, 12.28], [0.0, 0.4, 12.28], [3.69, 8.22, 12.28], [0.0, 4.82, 12.28], [5.25, 0.0, 13.84], [5.81, 2.61, 13.84], [1.56, 2.61, 13.84], [2.12, 0.0, 13.84], [3.69, 3.91, 14.12], [0.0, 9.13, 14.12], [3.69, 9.13, 14.12], [0.0, 3.91, 14.12], [2.12, 7.82, 14.4], [1.56, 5.21, 14.4], [5.81, 5.21, 14.4], [5.25, 7.82, 14.4], [1.84, 1.3, 15.96], [5.53, 1.3, 15.96], [1.84, 6.52, 15.96], [5.53, 6.52, 15.96], [3.69, 2.61, 15.96], [0.0, 0.0, 15.96], [0.0, 7.43, 15.96], [3.69, 5.61, 15.96], [0.0, 3.0, 15.96], [3.69, 10.03, 15.96], [1.56, 5.21, 17.53], [2.12, 7.82, 17.53], [5.25, 7.82, 17.53], [5.81, 5.21, 17.53], [0.0, 9.13, 17.81], [3.69, 3.91, 17.81], [0.0, 3.91, 17.81], [3.69, 9.13, 17.81], [5.81, 2.61, 18.09], [5.25, 0.0, 18.09], [2.12, 0.0, 18.09], [1.56, 2.61, 18.09], [5.51, 6.58, 19.64], [1.85, 6.58, 19.64], [5.55, 1.27, 19.64], [1.82, 1.28, 19.63], [7.37, 7.84, 19.68], [3.68, 5.26, 19.59], [3.69, 2.19, 19.63], [7.37, 0.4, 19.61], [3.69, 8.24, 19.72], [0.01, 4.84, 19.65], [5.26, 10.39, 21.16], [5.81, 2.61, 21.17], [1.55, 2.61, 21.15], [2.1, 10.4, 21.16], [3.69, 3.8, 21.31], [7.36, 9.16, 21.63], [3.68, 9.19, 21.65], [7.37, 3.91, 21.47], [2.13, 7.86, 21.91], [1.62, 5.19, 21.77], [5.73, 5.2, 21.72], [5.24, 7.86, 21.94], [1.85, 1.34, 23.23], [5.49, 1.32, 23.31], [1.78, 6.46, 23.32], [5.61, 6.42, 23.31], [3.66, 2.83, 23.24], [7.37, 0.16, 23.25], [0.01, 7.37, 23.41], [3.68, 5.99, 23.74], [0.02, 3.06, 23.3], [3.67, 10.31, 23.38], [1.53, 5.15, 24.9], [5.88, 5.11, 24.79], [3.71, 3.98, 25.09], [0.04, 3.71, 25.19], [5.5, 2.4, 25.28], [1.74, 2.46, 25.31], [0.67, 8.11, 37.93], [3.5, 8.11, 37.92], [2.09, 9.91, 38.19], [5.77, 8.83, 36.47], [3.51, 9.61, 34.86], [0.66, 9.61, 34.85], [2.09, 7.8, 34.82], [5.77, 8.79, 33.22], [0.64, 7.93, 31.57], [3.52, 7.95, 31.61], [2.08, 9.73, 31.65], [5.71, 8.77, 29.93], [3.5, 9.56, 28.26], [0.66, 9.52, 28.37], [2.11, 7.75, 28.33], [5.86, 8.61, 26.82], [0.67, 2.89, 37.93], [3.5, 2.89, 37.92], [2.09, 4.69, 38.19], [5.77, 3.62, 36.47], [3.51, 4.39, 34.86], [0.66, 4.39, 34.85], [2.09, 2.59, 34.82], [5.77, 3.57, 33.22], [0.65, 2.71, 31.61], [3.52, 2.73, 31.62], [2.08, 4.54, 31.61], [5.76, 3.56, 30.1], [3.48, 4.35, 28.34], [0.71, 4.33, 28.31], [2.12, 2.51, 28.42], [5.8, 3.41, 27.1], [4.36, 0.29, 37.93], [7.19, 0.29, 37.92], [5.77, 2.08, 38.19], [2.08, 1.01, 36.47], [7.19, 1.78, 34.86], [4.35, 1.78, 34.85], [5.77, 10.41, 34.82], [2.08, 0.96, 33.22], [4.34, 0.11, 31.6], [7.2, 0.1, 31.53], [5.78, 1.9, 31.66], [2.1, 0.88, 30.03], [7.21, 1.67, 28.69], [4.34, 1.7, 28.61], [5.76, 10.33, 28.24], [2.05, 1.0, 26.83], [4.36, 5.5, 37.93], [7.19, 5.5, 37.92], [5.77, 7.3, 38.19], [2.08, 6.23, 36.47], [7.19, 7.0, 34.86], [4.35, 7.0, 34.85], [5.77, 5.19, 34.82], [2.08, 6.18, 33.22], [4.32, 5.35, 31.65], [7.22, 5.34, 31.61], [5.77, 7.17, 31.59], [2.11, 6.15, 29.98], [7.21, 6.92, 28.52], [4.31, 6.92, 28.29], [5.78, 5.15, 28.5], [1.92, 6.33, 26.66]], "largest_force_eV_per_A": 0.03}, "notes_on_the_results": {"warnings": ["Gd₂Sn₂O₇'s bare levels, and so the dipole, are those of its partly filled plane, and may be far from a real surface's. So may the line-up, where the crystals hardly bond.", "Alone, the slab of Pd₃S has rearranged, moving an atom of Pd by 1.9 Å. Its bare levels are that slab's, and the work is measured against it.", "The joined cell is the search's own, and wasn't started again from the lower bare film, so it may not be the lowest. A lower one would have a higher work, and could have another line-up and dipole.", "The comparison with measurements had each search's own bare slabs and joined cell, so it doesn't test a work that is found this way."]}, "run_times": ["structure search with the learned potential PET-MAD and D3 (174 atoms): 577 s on 16 vCPUs (AMD EPYC).", "r²SCAN+rVV10 potentials and edges of a bulk crystal in our DFT code (22 atoms): 8 s on 16 vCPUs (AMD EPYC).", "HSE06 band edges of a bulk crystal in our DFT code (22 atoms): 67 s on 60 vCPUs (AMD EPYC).", "r²SCAN+rVV10 relaxation of a slab in our DFT code, 4 runs (110 to 174 atoms): 518 to 3,761 s each on 16 vCPUs (AMD EPYC, Intel Xeon).", "r²SCAN+rVV10 single point of a slab in our DFT code, 2 runs (110 to 174 atoms): 408 to 2,961 s each on 16 vCPUs (AMD EPYC, Intel Xeon).", "r²SCAN+rVV10 relaxation of a slab in our DFT code, 2 runs (64 atoms): 40 to 84 s each on 16 vCPUs (AMD EPYC).", "r²SCAN+rVV10 single point of a slab in our DFT code, 2 runs (64 atoms): 58 to 69 s each on 16 vCPUs (AMD EPYC).", "r²SCAN+rVV10 single point of a slab in our DFT code (174 atoms): 783 s on 60 vCPUs (Intel Xeon).", "r²SCAN+rVV10 relaxation of the film that starts from the table's slab in our DFT code (64 atoms): 110 s on 16 vCPUs (Intel Xeon).", "r²SCAN+rVV10 single point of the film that starts from the table's slab in our DFT code (64 atoms): 246 s on 16 vCPUs (Intel Xeon).", "HSE06 band edges of Gd₂Sn₂O₇, at listed points and over the zone, in our DFT code (22 atoms): 43 s on 16 vCPUs (Intel Xeon)."]}